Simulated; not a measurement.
{"subject": "Diffusion of the Si vacancy along the Σ3 (111)[1-10] symmetric tilt boundary of NiSi2 (fluorite)", "series": ["Vacancies, alone or with a guest, diffusing along the Σ3 (111)[1-10] symmetric tilt boundary of NiSi2 (fluorite), in which the moving element changes", "Diffusion of the Si vacancy along grain boundaries of NiSi2 (fluorite), in which the boundary changes"], "method": "Plane-wave PAW r²SCAN, at a cutoff of 480 eV, with no spin–orbit coupling, zero-point energy, tunnelling or entropy. The periodic cell has 210 sites and one defect, 10.1 Å from its images. Its size is fixed, as are the atoms at its second boundary, 16.4 Å away. The perfect crystal's cell has 96 sites, and meshes that are about as dense. A learned potential proposed the defect's forms and the hops between them, some of several atoms at once, within about 4.5 Å of the boundary. An optimiser of ours then relaxed on r²SCAN's forces the forms that might be lowest, and the forms and saddles of the lowest routes, aiming at 0.03 eV/Å, on 4 k-points and with a Gaussian smearing of 0.25 eV. Those runs had no spin. Each relaxed hop was traced from end to end, in steps that move no atom by more than about 1 Å, so a short one may have no points but its ends and its top. No frequencies were calculated. Each energy is a single point on 21 k-points, with a search for lower electronic states, extrapolated from a smearing of 0.15 eV. There the program solves a few k-points and interpolates to the rest, and the search's trials take a coarser mesh. The other methods are such single points on r²SCAN's deciding structures, on 21 k-points, scaled to their own volume of NiSi2: PBEsol (360 eV, lengths × 1.0007) and RPBE (360 eV, lengths × 1.0174). Lengths, charges and moments are r²SCAN's. A route is a chain of hops that carries the defect on without end, at least partly along the named direction, and its migration barrier is its highest point over that defect's lowest form. Either element could hop into the vacancy, making antisites near it (up to three in the search's starts), so the defect is any such group that lacks one Si atom, and it travels whole. Routes that need a second vacancy are left out. The clean boundary has the crystal's composition, and a strongly bound defect may mean that a real one doesn't. Each migration barrier counts from the lowest state in its own cell, so where the boundary binds the mover it can have a higher one than the crystal and still carry more.", "known_errors": "In random cases without a gap, a second search, twice as hard and on another potential, changed the easiest direction's value by 0.03 eV on average (2% of the mean value), and by over 0.1 eV in 4 of 32, and the other direction's by 0.02 eV on average (1% of the mean value), and by over 0.1 eV in 3 of 32. In tests, mostly of metals' grain boundaries, a new search in a cell of about twice the area changed the easiest direction's value by 0.15 eV on average (8% of the mean value), and by over 0.1 eV in 7 of 12, and the other direction's by 0.13 eV on average (6% of the mean value), and by over 0.1 eV in 3 of 11. One ordered boundary or interface at 0 K isn't a real one, which is more disordered and has many routes. ", "lab_check": "Too few measurements could be compared to pass or fail our migration barriers in conducting compounds. The mean error of r²SCAN was 1.56 eV for 3 loosely measured activation energies of guests in films of TiN (205% of their size, with all of ours too high). Such measurements disagree widely, and a film may have open gaps between its grains.", "clean_boundary": {"method": "r²SCAN", "crystal": "fluorite", "sigma": 3, "disorientation_deg": 60.0, "energy_J_m2": 0.639, "excess_volume_A": 0.82, "work_of_separation_J_m2": 1.59, "roomiest_hole_radius_A": 2.51, "roomiest_hole_radius_in_the_bulk_A": 2.33, "repeat_in_coincidence_cells": 1, "found_by": "A search of 7,980 trials on interatomic potentials, ranked by the learned PET-MAD, varied the grains' slide, the boundary's number of atoms and its repeat, at the crystal's composition. r²SCAN relaxed the lowest candidates, and this is the lowest of those that ended soundly, or the simplest that ties with it."}, "in_the_perfect_crystal": [{"defect": "the Si vacancy", "searched": {"PET-MAD": {"starts": 70, "forms": 37, "paths": 24}, "r²SCAN": {"forms": 8, "paths": 1, "further_tops_looked_at": 1}}, "forms": [{"form": "A", "emptiest_Si_site_before_it_was_emptied": {"neighbours_A": {"Ni": [2.33, 2.33, 2.33, 2.33], "Si": [2.69, 2.69, 2.69, 2.69, 2.69, 2.69]}, "next_atom_beyond_those_A": 3.81, "Voronoi_volume_A3": 14.0}, "nearest_atom_to_that_site_now_A": 2.43, "over_the_lowest_form_eV": {"r²SCAN": 0.0}}, {"form": "B", "antisites": ["Ni on Si, 2.3 Å from the empty site"], "element_of_the_empty_site": "Ni", "emptiest_Ni_site_before_it_was_emptied": {"neighbours_A": {"Si": [2.33, 2.33, 2.33, 2.33, 2.33, 2.33, 2.33, 2.33]}, "next_atom_beyond_those_A": 3.81, "Voronoi_volume_A3": 11.0}, "nearest_atom_to_that_site_now_A": 2.1, "over_the_lowest_form_eV": {"r²SCAN": 0.95}}, {"form": "C", "antisites": ["Ni on Si, 4.7 Å from the empty site", "Si on Ni, 2.3 Å from the empty site"], "element_of_the_empty_site": "Si", "emptiest_Si_site_before_it_was_emptied": {"neighbours_A": {"Ni": [2.33, 2.33, 2.33, 2.33], "Si": [2.69, 2.69, 2.69, 2.69, 2.69, 2.69]}, "next_atom_beyond_those_A": 3.81, "Voronoi_volume_A3": 14.0}, "nearest_atom_to_that_site_now_A": 2.1, "over_the_lowest_form_eV": {"r²SCAN": 1.11}}, {"form": "D", "antisites": ["Ni on Si, 3.8 Å from the empty site", "Si on Ni, 2.3 Å from the empty site"], "element_of_the_empty_site": "Si", "emptiest_Si_site_before_it_was_emptied": {"neighbours_A": {"Ni": [2.33, 2.33, 2.33, 2.33], "Si": [2.69, 2.69, 2.69, 2.69, 2.69, 2.69]}, "next_atom_beyond_those_A": 3.81, "Voronoi_volume_A3": 14.0}, "nearest_atom_to_that_site_now_A": 2.18, "over_the_lowest_form_eV": {"r²SCAN": 1.43}}, {"form": "E", "antisites": ["Ni on Si, 4.5 Å from the empty site"], "element_of_the_empty_site": "Ni", "emptiest_Ni_site_before_it_was_emptied": {"neighbours_A": {"Si": [2.33, 2.33, 2.33, 2.33, 2.33, 2.33, 2.33, 2.33]}, "next_atom_beyond_those_A": 3.81, "Voronoi_volume_A3": 11.0}, "nearest_atom_to_that_site_now_A": 2.18, "over_the_lowest_form_eV": {"r²SCAN": 1.55}}, {"form": "F", "antisites": ["Ni on Si, 2.7 Å from the empty site", "Si on Ni, 2.3 Å from the empty site"], "element_of_the_empty_site": "Si", "emptiest_Si_site_before_it_was_emptied": {"neighbours_A": {"Ni": [2.33, 2.33, 2.33, 2.33], "Si": [2.69, 2.69, 2.69, 2.69, 2.69, 2.69]}, "next_atom_beyond_those_A": 3.81, "Voronoi_volume_A3": 14.0}, "nearest_atom_to_that_site_now_A": 1.91, "over_the_lowest_form_eV": {"r²SCAN": 1.82}}, {"form": "G", "antisites": ["Ni on Si, 4.7 Å from the empty site", "Si on Ni, 2.3 Å from the empty site"], "element_of_the_empty_site": "Si", "emptiest_Si_site_before_it_was_emptied": {"neighbours_A": {"Ni": [2.33, 2.33, 2.33, 2.33], "Si": [2.69, 2.69, 2.69, 2.69, 2.69, 2.69]}, "next_atom_beyond_those_A": 3.81, "Voronoi_volume_A3": 14.0}, "nearest_atom_to_that_site_now_A": 2.2, "over_the_lowest_form_eV": {"r²SCAN": 1.86}}, {"form": "H", "antisites": ["Ni on Si, 4.7 Å from the empty site", "Si on Ni, 4.5 Å from the empty site"], "element_of_the_empty_site": "Si", "emptiest_Si_site_before_it_was_emptied": {"neighbours_A": {"Ni": [2.33, 2.33, 2.33, 2.33], "Si": [2.69, 2.69, 2.69, 2.69, 2.69, 2.69]}, "next_atom_beyond_those_A": 3.81, "Voronoi_volume_A3": 14.0}, "nearest_atom_to_that_site_now_A": 2.42, "over_the_lowest_form_eV": {"r²SCAN": 1.96}}], "main_hops": [{"hop": 1, "between_forms": ["A", "A"], "atoms_that_move_A": [["Si", 2.5]], "Si_at_the_top": {"neighbours_A": {"Ni": [2.12, 2.12]}, "next_atom_beyond_those_A": 2.82, "Voronoi_volume_A3": 17.5, "Bader_charge_e": 0.7}, "top_over_its_two_ends_eV": {"r²SCAN": [1.38, 1.38]}, "top_over_the_lowest_form_eV": {"r²SCAN": 1.38}}], "lowest_route_in_any_direction": {"hops_in_a_repeat": 2, "repeat_A": 3.8, "highest_hop": 1, "migration_barrier_eV": {"r²SCAN": 1.38, "PBEsol": 1.25, "RPBE": 1.2}}}], "at_the_boundary": [{"defect": "the Si vacancy", "searched": {"PET-MAD": {"starts": 267, "forms": 220, "paths": 135}, "r²SCAN": {"forms": 8, "paths": 1, "further_tops_looked_at": 1}}, "forms": [{"form": "A", "emptiest_Si_site_before_it_was_emptied": {"height_A": 4.31, "neighbours_A": {"Ni": [2.23, 2.34, 2.34, 2.34], "Si": [2.68, 2.68, 2.68, 2.75, 2.75, 2.75]}, "next_atom_beyond_those_A": 3.81, "Voronoi_volume_A3": 14.1}, "nearest_atom_to_that_site_now_A": 2.09, "over_the_lowest_form_eV": {"r²SCAN": 0.0}}, {"form": "B", "antisites": ["Ni on Si, 2.2 Å from the empty site"], "element_of_the_empty_site": "Ni", "emptiest_Ni_site_before_it_was_emptied": {"height_A": 2.08, "neighbours_A": {"Si": [2.23, 2.27, 2.27, 2.27, 2.37, 2.37, 2.37]}, "next_atom_beyond_those_A": 3.75, "Voronoi_volume_A3": 12.6}, "nearest_atom_to_that_site_now_A": 2.0, "over_the_lowest_form_eV": {"r²SCAN": 0.68}}, {"form": "C", "emptiest_Si_site_before_it_was_emptied": {"height_A": 1.2, "neighbours_A": {"Ni": [2.37, 2.37, 2.37], "Si": [2.4, 2.64, 2.64, 2.64]}, "next_atom_beyond_those_A": 3.81, "Voronoi_volume_A3": 17.7}, "nearest_atom_to_that_site_now_A": 2.32, "over_the_lowest_form_eV": {"r²SCAN": 0.73}}, {"form": "D", "emptiest_Si_site_before_it_was_emptied": {"height_A": 2.66, "neighbours_A": {"Ni": [2.27, 2.27, 2.27, 2.46], "Si": [2.64, 2.64, 2.64, 2.75, 2.75, 2.75]}, "next_atom_beyond_those_A": 3.81, "Voronoi_volume_A3": 13.9}, "nearest_atom_to_that_site_now_A": 2.17, "over_the_lowest_form_eV": {"r²SCAN": 0.84}}, {"form": "E", "antisites": ["Ni on Si, 4.4 Å from the empty site"], "element_of_the_empty_site": "Ni", "emptiest_Ni_site_before_it_was_emptied": {"height_A": 2.08, "neighbours_A": {"Si": [2.23, 2.27, 2.27, 2.27, 2.37, 2.37, 2.37]}, "next_atom_beyond_those_A": 3.75, "Voronoi_volume_A3": 12.6}, "nearest_atom_to_that_site_now_A": 2.04, "over_the_lowest_form_eV": {"r²SCAN": 1.44}}, {"form": "F", "antisites": ["Ni on Si, 4.4 Å from the empty site"], "element_of_the_empty_site": "Ni", "emptiest_Ni_site_before_it_was_emptied": {"height_A": 2.08, "neighbours_A": {"Si": [2.23, 2.27, 2.27, 2.27, 2.37, 2.37, 2.37]}, "next_atom_beyond_those_A": 3.75, "Voronoi_volume_A3": 12.6}, "nearest_atom_to_that_site_now_A": 2.01, "over_the_lowest_form_eV": {"r²SCAN": 1.45}}], "main_hops": [{"hop": 1, "between_forms": ["A", "A"], "atoms_that_move_A": [["Si", 2.61], ["Si", 2.6]], "Si_at_the_top": {"height_A": 4.68, "neighbours_A": {"Ni": [2.16, 2.16]}, "next_atom_beyond_those_A": 2.65, "Voronoi_volume_A3": 16.5, "Bader_charge_e": 0.59}, "top_over_its_two_ends_eV": {"r²SCAN": [1.22, 1.22]}, "top_over_the_lowest_form_eV": {"r²SCAN": 1.22}}], "lowest_route_along_[1-10]": {"hops_in_a_repeat": 1, "repeat_A": {"[1-10]": 3.81, "[11-2]": 0.0}, "highest_hop": 1, "migration_barrier_eV": {"r²SCAN": 1.22, "PBEsol": 1.05, "RPBE": 1.04}}, "lowest_route_along_[11-2]": {"hops_in_a_repeat": 1, "repeat_A": {"[1-10]": 1.9, "[11-2]": 3.3}, "highest_hop": 1, "migration_barrier_eV": {"r²SCAN": 1.22, "PBEsol": 1.05, "RPBE": 1.04}}}], "result": {"in the perfect crystal": {"migration_barrier_eV": {"r²SCAN": 1.38, "PBEsol": 1.25, "RPBE": 1.2}}, "along [1-10]": {"migration_barrier_eV": {"r²SCAN": 1.22, "PBEsol": 1.05, "RPBE": 1.04}}, "along [11-2]": {"migration_barrier_eV": {"r²SCAN": 1.22, "PBEsol": 1.05, "RPBE": 1.04}}, "segregation_energy_eV_negative_if_bound": {"r²SCAN": 1.07, "PBEsol": 0.85, "RPBE": 0.62}, "easiest_top_over_the_lowest_state_in_the_perfect_crystal_eV": {"r²SCAN": 2.29, "PBEsol": 1.9, "RPBE": 1.66}, "easiest_direction_less_the_perfect_crystal_eV": {"r²SCAN": -0.16, "PBEsol": -0.2, "RPBE": -0.16}, "agreement": "The methods agree on the sign. In r²SCAN, PBEsol and RPBE the migration barrier is lower along the boundary. They span 0.04 eV, or 20% of the largest.", "with_the_segregation_energy_counted": {"about": "That difference plus the segregation energy is the change in the activation energy of the flux that this defect carries, while it's dilute and in equilibrium with the perfect crystal. A strongly bound one soon fills its sites, and then gains less. Another defect may carry more.", "easiest_direction_less_the_perfect_crystal_eV": {"r²SCAN": 0.9, "PBEsol": 0.65, "RPBE": 0.46}, "agreement": "The methods agree on the sign. In r²SCAN, PBEsol and RPBE that flux has a higher activation energy along the boundary. They span 0.44 eV, or 49% of the largest."}, "log10_rates": {"about": "The common logarithm of (kT/h) exp(−E/kT), per second, with that migration barrier as E. The prefactor is assumed, and entropies and correlation are left out, so it may be off by a few powers of ten. It's for a defect that is already there.", "at_100_C": {"easiest direction": {"r²SCAN": -3.6, "PBEsol": -1.3, "RPBE": -1.2, "spread": 2.4}, "perfect crystal": {"r²SCAN": -5.7, "PBEsol": -4.0, "RPBE": -3.3, "spread": 2.4}}, "at_400_C": {"easiest direction": {"r²SCAN": 4.0, "PBEsol": 5.3, "RPBE": 5.4, "spread": 1.4}, "perfect crystal": {"r²SCAN": 2.8, "PBEsol": 3.8, "RPBE": 4.2, "spread": 1.4}}}}, "structures": {"of": "the Si vacancy, at the boundary, relaxed in r²SCAN", "cell_A": [[9.5214, -3.2983, 0.0], [7.6171, 6.5966, 0.0], [0.0, 0.0, 32.7343]], "boundary_at_z_A": 16.37, "symbols": "Si Si Si Si Si Si Si Si Si Si Si Si Si Si Ni Ni Ni Ni Ni Ni Ni Ni Ni Ni Ni Ni Ni Ni Ni Ni Ni Ni Ni Ni Ni Ni Ni Ni Ni Ni Ni Ni Ni Ni Ni Ni Ni Ni Ni Ni Ni Ni Ni Ni Ni Ni Ni Ni Ni Ni Ni Ni Ni Ni Ni Ni Ni Ni Ni Ni Ni Ni Ni Ni Ni Ni Ni Ni Ni Ni Ni Ni Ni Ni Si Si Si Si Si Si Si Si Si Si Si Si Si Si Si Si Si Si Si Si Si Si Si Si Si Si Si Si Si Si Si Si Si Si Si Si Si Si Si Si Si Si Si Si Si Si Si Si Si Si Si Si Si Si Si Si Si Si Si Si Si Si Si Si Si Si Si Si Si Si Si Si Si Si Si Si Si Si Si Si Si Si Si Si Si Si Si Si Si Si Si Si Si Si Si Si Si Si Si Si Si Si Si Si Si Si Si Si Si Si Si Si Si Si Si Si Si Si Si Si Si Si Si Si Si", "lowest_form_A": [[1.9, 0.0, 1.2], [1.9, 0.0, 31.53], [5.71, 0.0, 1.2], [5.71, 0.0, 31.53], [7.62, 3.3, 1.2], [7.62, 3.3, 31.53], [9.52, 0.0, 1.2], [9.52, 0.0, 31.53], [11.43, 3.3, 1.2], [11.43, 3.3, 31.53], [13.33, -0.0, 1.2], [13.33, -0.0, 31.53], [15.23, 3.3, 1.2], [15.23, 3.3, 31.53], [1.9, 2.2, 2.09], [3.81, 1.1, 5.13], [1.9, -0.01, 8.19], [1.88, 2.21, 11.29], [3.81, 1.09, 14.15], [3.81, 1.08, 18.4], [1.91, 2.19, 21.44], [1.9, -0.01, 24.52], [3.81, 1.1, 27.6], [1.9, 2.2, 30.64], [5.71, 2.2, 2.09], [7.62, 1.1, 5.13], [5.72, -0.01, 8.19], [5.74, 2.2, 11.29], [7.63, 1.08, 14.29], [7.62, 1.08, 18.4], [5.72, 2.19, 21.44], [5.71, -0.01, 24.52], [7.62, 1.1, 27.6], [5.71, 2.2, 30.64], [7.62, 5.5, 2.09], [9.52, 4.39, 5.13], [7.61, 3.29, 8.21], [7.61, 5.49, 11.27], [9.5, 4.37, 14.29], [9.52, 4.39, 18.4], [7.62, 5.49, 21.45], [7.62, 3.29, 24.52], [9.52, 4.39, 27.6], [7.62, 5.5, 30.64], [9.52, 2.2, 2.08], [11.42, 1.1, 5.13], [9.52, -0.01, 8.21], [9.52, 2.19, 11.27], [11.42, 1.11, 14.29], [11.43, 1.09, 18.4], [9.52, 2.19, 21.44], [9.52, -0.0, 24.52], [11.42, 1.1, 27.6], [9.52, 2.2, 30.64], [11.42, 5.5, 2.09], [13.33, 4.39, 5.12], [11.43, 3.3, 8.21], [11.42, 5.46, 11.29], [13.33, 4.37, 14.29], [13.33, 4.39, 18.41], [11.43, 5.49, 21.44], [11.42, 3.29, 24.52], [13.33, 4.39, 27.6], [11.42, 5.5, 30.64], [13.33, 2.2, 2.09], [15.24, 1.1, 5.12], [13.33, 0.0, 8.19], [13.33, 2.2, 11.28], [15.24, 1.1, 14.29], [15.23, 1.08, 18.41], [13.33, 2.19, 21.45], [13.33, -0.01, 24.52], [15.23, 1.1, 27.6], [13.33, 2.2, 30.64], [15.23, 5.5, 2.09], [17.14, 4.39, 5.13], [15.23, 3.29, 8.21], [15.23, 5.49, 11.28], [17.12, 4.39, 14.29], [17.14, 4.38, 18.41], [15.24, 5.49, 21.45], [15.23, 3.29, 24.53], [17.14, 4.39, 27.6], [15.23, 5.5, 30.64], [3.81, 1.1, 2.67], [1.9, 2.2, 4.32], [1.9, -0.0, 5.85], [3.81, 1.09, 7.44], [1.92, 2.18, 9.0], [1.93, 0.02, 10.58], [1.89, 2.2, 13.69], [1.92, -0.0, 15.09], [1.91, -0.01, 17.5], [1.91, 2.18, 18.98], [3.81, 1.09, 20.64], [1.91, -0.01, 22.17], [1.91, 2.19, 23.75], [3.81, 1.09, 25.3], [1.9, -0.0, 26.88], [1.9, 2.19, 28.41], [3.81, 1.1, 30.06], [7.62, 1.1, 2.67], [5.71, 2.19, 4.32], [5.71, -0.0, 5.85], [7.61, 1.09, 7.44], [5.69, 2.18, 9.0], [5.67, 0.01, 10.59], [7.61, 1.09, 12.05], [5.73, 2.19, 13.69], [5.7, -0.0, 15.09], [5.7, -0.01, 17.5], [5.71, 2.18, 18.98], [7.62, 1.09, 20.64], [5.72, -0.01, 22.17], [5.71, 2.19, 23.75], [7.62, 1.09, 25.3], [5.71, -0.0, 26.88], [5.71, 2.19, 28.41], [7.62, 1.1, 30.06], [9.52, 4.4, 2.67], [7.62, 5.5, 4.32], [7.62, 3.3, 5.86], [9.52, 4.39, 7.44], [7.63, 5.5, 8.98], [7.62, 3.3, 10.56], [9.52, 4.4, 12.05], [7.61, 5.49, 13.71], [7.61, 3.28, 15.14], [7.61, 3.28, 17.53], [7.62, 5.48, 18.99], [9.52, 4.39, 20.64], [7.62, 3.29, 22.17], [7.62, 5.49, 23.76], [9.52, 4.39, 25.3], [7.62, 3.29, 26.88], [7.61, 5.49, 28.41], [9.52, 4.4, 30.06], [11.42, 1.1, 2.67], [9.52, 2.19, 4.32], [9.52, -0.0, 5.86], [11.42, 1.09, 7.44], [9.52, 2.19, 8.97], [9.51, -0.01, 10.56], [11.43, 1.09, 12.05], [9.52, 2.19, 13.7], [9.53, -0.01, 15.14], [9.53, -0.02, 17.53], [9.52, 2.18, 18.98], [11.43, 1.09, 20.64], [9.52, -0.01, 22.17], [9.52, 2.19, 23.75], [11.42, 1.09, 25.3], [9.52, -0.0, 26.88], [9.52, 2.19, 28.41], [11.43, 1.1, 30.06], [13.33, 4.4, 2.67], [11.42, 5.49, 4.32], [11.43, 3.3, 5.86], [13.33, 4.39, 7.44], [11.43, 5.52, 9.0], [11.43, 3.29, 10.56], [13.32, 4.4, 12.05], [11.42, 5.46, 13.69], [11.42, 3.3, 15.14], [11.43, 3.29, 17.53], [11.42, 5.48, 18.98], [13.33, 4.39, 20.64], [11.43, 3.29, 22.17], [11.43, 5.49, 23.75], [13.33, 4.39, 25.3], [11.42, 3.29, 26.88], [11.42, 5.49, 28.41], [13.33, 4.4, 30.06], [15.23, 1.1, 2.67], [13.33, 2.19, 4.32], [13.33, -0.0, 5.85], [15.23, 1.1, 7.44], [13.33, 2.17, 8.98], [13.33, -0.05, 10.59], [15.23, 1.08, 12.05], [13.33, 2.19, 13.72], [13.33, -0.03, 15.09], [13.33, -0.02, 17.5], [13.33, 2.18, 18.99], [15.24, 1.09, 20.64], [13.33, -0.01, 22.17], [13.33, 2.19, 23.76], [15.23, 1.09, 25.3], [13.33, -0.0, 26.88], [13.33, 2.19, 28.41], [15.23, 1.1, 30.06], [17.14, 4.4, 2.67], [15.23, 5.49, 4.32], [15.23, 3.3, 5.86], [17.14, 4.39, 7.44], [15.22, 5.5, 8.98], [15.23, 3.29, 10.56], [17.15, 4.39, 12.05], [15.23, 5.48, 13.72], [15.23, 3.29, 15.16], [15.23, 3.28, 17.54], [15.24, 5.48, 18.99], [17.14, 4.39, 20.64], [15.24, 3.29, 22.17], [15.24, 5.49, 23.76], [17.14, 4.39, 25.3], [15.23, 3.29, 26.88], [15.23, 5.49, 28.41], [17.14, 4.4, 30.06]], "top_of_the_easiest_route_A": [[1.9, 0.0, 1.2], [1.9, 0.0, 31.53], [5.71, 0.0, 1.2], [5.71, 0.0, 31.53], [7.62, 3.3, 1.2], [7.62, 3.3, 31.53], [9.52, 0.0, 1.2], [9.52, 0.0, 31.53], [11.43, 3.3, 1.2], [11.43, 3.3, 31.53], [13.33, 0.0, 1.2], [13.33, 0.0, 31.53], [15.23, 3.3, 1.2], [15.23, 3.3, 31.53], [1.9, 2.2, 2.08], [3.83, 1.1, 5.11], [1.92, 0.0, 8.09], [1.89, 2.38, 11.25], [3.69, 1.02, 14.07], [3.77, 1.06, 18.41], [1.88, 2.17, 21.45], [1.88, -0.02, 24.53], [3.79, 1.09, 27.61], [1.9, 2.2, 30.65], [5.72, 2.2, 2.08], [7.62, 1.11, 5.11], [5.73, 0.0, 8.18], [5.82, 2.25, 11.24], [7.57, 1.07, 14.27], [7.57, 1.06, 18.41], [5.69, 2.17, 21.45], [5.69, -0.02, 24.53], [7.6, 1.09, 27.61], [5.71, 2.2, 30.65], [7.62, 5.5, 2.08], [9.53, 4.39, 5.1], [7.63, 3.32, 8.2], [7.71, 5.57, 11.38], [9.48, 4.34, 14.3], [9.48, 4.36, 18.41], [7.59, 5.47, 21.45], [7.6, 3.28, 24.53], [9.51, 4.39, 27.61], [7.62, 5.5, 30.65], [9.52, 2.2, 2.08], [11.44, 1.09, 5.11], [9.52, 0.01, 8.18], [9.55, 2.22, 11.25], [11.39, 1.09, 14.28], [11.4, 1.06, 18.41], [9.5, 2.17, 21.44], [9.5, -0.02, 24.53], [11.41, 1.09, 27.61], [9.52, 2.2, 30.65], [11.43, 5.5, 2.09], [13.34, 4.39, 5.13], [11.44, 3.27, 8.18], [11.56, 5.38, 11.26], [13.31, 4.35, 14.29], [13.3, 4.37, 18.41], [11.4, 5.47, 21.45], [11.4, 3.28, 24.53], [13.32, 4.39, 27.61], [11.42, 5.5, 30.65], [13.33, 2.2, 2.09], [15.25, 1.11, 5.12], [13.36, 0.0, 8.18], [13.42, 2.21, 11.27], [15.19, 1.05, 14.31], [15.19, 1.06, 18.4], [13.31, 2.18, 21.45], [13.31, -0.02, 24.53], [15.22, 1.09, 27.61], [13.33, 2.2, 30.65], [15.23, 5.5, 2.08], [17.14, 4.4, 5.1], [15.25, 3.31, 8.22], [15.27, 5.52, 11.26], [17.08, 4.39, 14.3], [17.1, 4.36, 18.42], [15.21, 5.47, 21.45], [15.22, 3.28, 24.53], [17.12, 4.39, 27.61], [15.23, 5.5, 30.65], [3.81, 1.1, 2.65], [1.91, 2.19, 4.32], [1.91, 0.0, 5.81], [3.82, 1.1, 7.44], [1.93, 2.16, 8.99], [2.54, 0.37, 11.69], [1.82, 2.21, 13.69], [1.86, -0.04, 15.12], [1.87, -0.03, 17.52], [1.87, 2.16, 19.0], [3.78, 1.08, 20.64], [1.88, -0.02, 22.17], [1.89, 2.18, 23.76], [3.79, 1.08, 25.3], [1.89, -0.01, 26.88], [1.89, 2.19, 28.41], [3.81, 1.1, 30.07], [7.62, 1.1, 2.66], [5.72, 2.21, 4.32], [5.72, 0.0, 5.84], [7.62, 1.11, 7.43], [5.72, 2.19, 8.97], [5.71, 0.04, 10.56], [7.64, 1.11, 12.04], [5.66, 2.16, 13.63], [5.63, -0.01, 15.07], [5.66, -0.03, 17.5], [5.67, 2.16, 18.99], [7.59, 1.07, 20.64], [5.69, -0.02, 22.17], [5.69, 2.18, 23.76], [7.6, 1.08, 25.3], [5.7, -0.01, 26.88], [5.7, 2.19, 28.41], [7.62, 1.1, 30.07], [9.52, 4.4, 2.66], [7.63, 5.5, 4.32], [7.63, 3.3, 5.85], [9.54, 4.41, 7.43], [7.7, 5.55, 9.03], [7.68, 3.39, 10.55], [9.58, 4.4, 12.05], [7.57, 5.47, 13.77], [7.57, 3.25, 15.14], [7.58, 3.26, 17.53], [7.58, 5.46, 18.99], [9.49, 4.37, 20.64], [7.59, 3.27, 22.17], [7.6, 5.48, 23.76], [9.5, 4.38, 25.3], [7.6, 3.29, 26.88], [7.6, 5.49, 28.41], [9.52, 4.4, 30.07], [11.43, 1.1, 2.66], [9.53, 2.19, 4.31], [9.53, 0.0, 5.84], [11.44, 1.07, 7.43], [9.53, 2.21, 8.95], [9.52, 0.04, 10.51], [11.47, 1.18, 12.05], [9.48, 2.17, 13.69], [9.48, -0.0, 15.15], [9.49, -0.03, 17.54], [9.48, 2.16, 18.99], [11.4, 1.07, 20.64], [9.5, -0.02, 22.18], [9.5, 2.18, 23.76], [11.41, 1.08, 25.3], [9.51, -0.01, 26.88], [9.51, 2.19, 28.41], [11.42, 1.1, 30.07], [13.33, 4.4, 2.67], [11.44, 5.5, 4.32], [11.43, 3.29, 5.85], [13.33, 4.4, 7.45], [11.4, 5.53, 8.99], [11.49, 3.26, 10.52], [13.42, 4.38, 12.05], [11.4, 5.4, 13.7], [11.4, 3.26, 15.16], [11.39, 3.27, 17.55], [11.39, 5.46, 18.99], [13.31, 4.38, 20.64], [11.4, 3.27, 22.17], [11.41, 5.48, 23.76], [13.31, 4.38, 25.3], [11.41, 3.29, 26.88], [11.41, 5.49, 28.41], [13.33, 4.4, 30.07], [15.24, 1.1, 2.67], [13.34, 2.2, 4.32], [13.35, 0.0, 5.84], [15.26, 1.12, 7.44], [13.36, 2.18, 8.97], [13.39, -0.02, 10.56], [15.3, 1.1, 12.06], [13.31, 2.16, 13.7], [13.28, -0.09, 15.07], [13.29, -0.05, 17.5], [13.3, 2.16, 18.99], [15.21, 1.07, 20.64], [13.31, -0.02, 22.17], [13.31, 2.18, 23.76], [15.22, 1.08, 25.3], [13.32, -0.01, 26.88], [13.32, 2.19, 28.41], [15.23, 1.1, 30.07], [17.14, 4.4, 2.66], [15.23, 5.5, 4.32], [15.24, 3.3, 5.86], [17.15, 4.4, 7.44], [15.24, 5.51, 8.97], [15.32, 3.32, 10.56], [17.18, 4.47, 12.05], [15.19, 5.48, 13.7], [15.2, 3.27, 15.16], [15.2, 3.26, 17.55], [15.2, 5.46, 18.99], [17.11, 4.37, 20.65], [15.21, 3.28, 22.18], [15.22, 5.48, 23.76], [17.12, 4.38, 25.3], [15.22, 3.29, 26.88], [15.22, 5.49, 28.41], [17.14, 4.4, 30.07]]}, "run_times": ["search for forms and paths on the learned potential PET-MAD (209 atoms): 3,015 s on 16 vCPUs (AMD EPYC).", "r²SCAN relaxations of forms, paths and saddles in the DFT code, 7 runs (209 atoms): 294 to 1,166 s each on 16 vCPUs (AMD EPYC, Intel Xeon).", "search for forms and paths on the learned potential PET-MAD, 6 runs (95 to 209 atoms): 4 to 536 s each on 8 vCPUs (AMD EPYC).", "r²SCAN single point, with a search for lower electronic states, in the DFT code, 8 runs (209 to 210 atoms): 53 to 74 s each on one H200.", "PBEsol stresses of the perfect crystal, for its lattice, in the DFT code (3 atoms): 6 s on 16 vCPUs (AMD EPYC).", "PBEsol single point, with a search for lower electronic states, in the DFT code, 3 runs (209 to 210 atoms): 31 to 40 s each on one H200.", "RPBE stresses of the perfect crystal, for its lattice, in the DFT code (3 atoms): 6 s on 16 vCPUs (AMD EPYC).", "RPBE single point, with a search for lower electronic states, in the DFT code, 3 runs (209 to 210 atoms): 25 to 33 s each on one H200.", "r²SCAN relaxations of forms, paths and saddles in the DFT code, 6 runs (95 atoms): 231 to 449 s each on 8 vCPUs (AMD EPYC, Intel Xeon).", "r²SCAN single point, with a search for lower electronic states, in the DFT code, 10 runs (95 to 96 atoms): 284 to 520 s each on 8 vCPUs (AMD EPYC, Intel Xeon).", "PBEsol single point, with a search for lower electronic states, in the DFT code, 3 runs (95 to 96 atoms): 158 to 212 s each on 8 vCPUs (AMD EPYC).", "RPBE single point, with a search for lower electronic states, in the DFT code, 3 runs (95 to 96 atoms): 197 to 266 s each on 8 vCPUs (AMD EPYC)."]}